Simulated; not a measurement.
{"material": "P6₃/m Si₃N₄(10-10) on Fm-3m LiBr(100)", "family": "junctions of semiconductors and insulators", "design": {"substrate": "LiBr", "film": "Si3N4", "fit": 1}, "method": "One abrupt interface between two stoichiometric slabs in vacuum, at 0 K, with the film strained to the substrate. Indices are on the axes of each space group's standard setting. Each crystal was relaxed beforehand in r²SCAN+rVV10 in VASP. The learned potential PET-MAD ranked its faces and endings, and with D3 chose the arrangement, and but for magnetic metals and some other magnets set the film's thinning and inner displacements and each slab's far face, which DFT holds as they are. r²SCAN+rVV10 in our DFT code (PAW, 480 eV, dipole correction) relaxed up to 6 Å on each side of the interface, and the same atoms of each slab alone, for up to three pairs of endings. The values are those of the pair with the highest work of separation less the cost of its two cuts, which is the potential's less what the bare slabs gain in DFT. Band edges are those of the unstrained bulk crystals in HSE06, plus any spin–orbit shift from r²SCAN in VASP, lined up by the atoms' potentials in each slab's middle, and followed to the interface along any field there.", "check_against_measurements": {"summary": "The valence offsets were compared with published measurements on 103 pairs, whatever face was measured, and the conduction offsets on 40, many of them derived from measured gaps. They were 0.91 and 0.93 eV off (root mean square). Half of the valence offsets were within 0.38 eV, but 19 missed by over 1 eV, and the worst by 3.9 eV. Sorted afterwards, those with a face that is said to be made neutral by a partly filled plane, or with a warning of a field, did no better than predicting no change, and those with a gap of over 6 eV were about 1.2 eV off. The work and the dipole are unchecked. About a fifth of the library was added after this comparison: most of its magnets, ordered alloys and semimetals, every crystal of over 24 atoms, and those with Pr, Nd or a noble gas.", "properties": {"valence offset": {"bar": "missed, with a mean error in a change of 0.92 eV, against a bar of 0.35 and 1.76 for predicting no change", "least_change_taken_as_resolved": "0.95 eV"}, "conduction offset": {"bar": "missed, with a mean error in a change of 0.70 eV, against a bar of 0.35 and 1.42 for predicting no change", "least_change_taken_as_resolved": "0.95 eV"}}}, "known_limit": "Our DFT code often warns that a k-mesh, which is shifted off Γ, lacks the crystal's symmetry. For 107 bulk crystals with that warning, the HSE06 gaps were within 0.1 eV of VASP's. Its effect on the slabs is untested.", "warnings": ["Nothing tests how far the two crystals would react in time, or whether this interface could be grown. Other faces, endings or oxygen contents can give very different values."], "caution": "Some of these results are doubtful; see the notes after them.", "substrate": {"formula": "LiBr", "space_group": "Fm-3m", "lattice_lengths_A": [5.442, 5.442, 5.442], "face": "(100)", "cells_in_the_ending": 1, "outer_planes_before_relaxing": "LiBr, LiBr at 2.7 Å", "on_the_relaxed_bare_face": "each element's outermost atom lies at a depth of 0.0 Å for Br and 0.2 Å for Li", "hse06_gap_eV": 6.13, "r2scan_rvv10_gap_without_spin_orbit_coupling_eV": 5.91, "spin_orbit_coupling_included": true, "bare_ionisation_energy_eV": 7.13, "bare_electron_affinity_eV": 1.0}, "film": {"formula": "Si3N4", "space_group": "P6_3/m", "lattice_lengths_A": [7.597, 7.597, 2.903], "face": "(10-10)", "cells_in_the_ending": 1, "outer_planes_before_relaxing": "Si, N₃ at 0.6 Å, Si at 1.1 Å, Si at 1.5 Å", "on_the_relaxed_bare_face": "each element's outermost atom lies at a depth of 0.0 Å for N and 0.2 Å for Si", "note": "The lattice lengths are the unstrained crystal's, and the bare levels the strained film's.", "hse06_gap_eV": 5.79, "r2scan_rvv10_gap_without_spin_orbit_coupling_eV": 4.97, "spin_orbit_coupling_included": false, "bare_ionisation_energy_eV": 6.98, "bare_electron_affinity_eV": 1.19}, "fit": "4 cells of Si₃N₄(10-10) on 6 of LiBr(100), with [1-210] along [011], in 88.8 Å² and 252 atoms; the film is strained by +1.3% and −0.6% in the plane and −0.4% along its normal", "values": {"valence_offset_eV": 1.17, "conduction_offset_eV": 0.82, "work_of_separation_J_per_m2": 1.2, "shortest_distance_across_A": 1.88, "interface_dipole_eV": 1.02, "alignment": "staggered (type II), with the lower conduction edge in LiBr and the higher valence edge in Si₃N₄"}, "standard_errors": {}, "definitions": {"valence_offset_eV": "The film's valence edge less the substrate's.", "conduction_offset_eV": "The film's conduction edge less the substrate's.", "work_of_separation_J_per_m2": "The energy to part the interface into two relaxed slabs, with the film still strained.", "shortest_distance_across_A": "The shortest distance between an atom of the substrate and one of the film.", "interface_dipole_eV": "How far joining raises the film's levels against the substrate's, from where a common vacuum level puts them."}, "search": ["the learned potential PET-MAD, with D3's dispersion, relaxed 32 placings, and has a work of separation of 1.22 J/m² for this one", "LiBr ends, before relaxing and in one cell of its face, in LiBr, LiBr at 2.7 Å", "Si₃N₄ ends, before relaxing and in one cell of its face, in Si, N₃ at 0.6 Å, Si at 1.1 Å, Si at 1.5 Å"], "other_endings": [], "bonding": "shortest distance across 1.88 Å (N–Li, the film's atom first); contacts within 1.17 times their covalent radii and 0.7 Å of both atoms' shortest: N–Li 6.8 per nm² at 1.88–2.03 Å, Si–Br 3.4 per nm² at 2.34–2.36 Å", "structure": {"cell_A": [[7.696, 0.0, 0.0], [0.0, 11.543, 0.0], [0.0, 0.0, 50.4]], "symbols": "Li Br Li Br Li Br Li Br Li Br Li Br Li Br Li Br Li Br Li Br Li Br Li Br Li Br Li Br Li Br Li Br Li Br Li Br Li Br Li Br Li Br Li Br Li Br Li Br Li Br Li Br Li Br Li Br Li Br Li Br Li Br Li Br Li Br Li Br Li Br Li Br Li Br Li Br Li Br Li Br Li Br Li Br Si N N N Si Si N N Si Si N N N Si Si N N N Si Si N N Si Si N N N Si Si N N N Si Si N N Si Si N N N Si Si N N N Si Si N N Si Si N N N Si Si N N N Si Si N N Si Si N N N Si Si N N N Si Si N N Si Si N N N Si Si N N N Si Si N N Si Si N N N Si Si N N N Si Si N N Si Si N N N Si Si N N N Si Si N N Si Si N N N Si Si N N N Si Si N N Si Si N N N Si Si N N N Si Si N N Si Si N N N Si Si N N N Si Si N N Si Si N N N Si", "substrate_atoms": 84, "positions_from_the_learned_potential_A": [[0.0, 3.85, 6.84], [1.93, 1.92, 6.6], [1.94, 1.93, 9.31], [0.0, 3.84, 9.4], [0.0, 0.0, 12.08], [1.92, 1.92, 12.08], [1.92, 1.92, 14.8], [0.0, 0.0, 14.8], [0.0, 0.0, 17.52], [1.92, 1.92, 17.52], [1.78, 1.91, 20.23], [7.64, 0.02, 20.23], [1.07, 0.81, 24.9], [1.98, 2.0, 22.92], [0.0, 7.7, 6.84], [1.93, 5.77, 6.6], [1.94, 5.78, 9.31], [0.0, 7.69, 9.4], [-0.0, 3.85, 12.08], [1.92, 5.77, 12.08], [1.92, 5.77, 14.8], [-0.0, 3.85, 14.8], [-0.0, 3.85, 17.52], [1.92, 5.77, 17.52], [1.78, 5.79, 20.23], [7.66, 3.85, 20.26], [1.16, 3.83, 24.85], [1.97, 5.7, 22.91], [0.0, 0.0, 6.84], [1.93, 9.62, 6.6], [1.94, 9.63, 9.31], [0.0, 11.54, 9.4], [-0.0, 7.7, 12.08], [1.92, 9.62, 12.08], [1.92, 9.62, 14.8], [-0.0, 7.7, 14.8], [-0.0, 7.7, 17.52], [1.92, 9.62, 17.52], [1.74, 9.63, 20.39], [7.65, 7.68, 20.23], [1.07, 6.85, 24.9], [1.72, 9.63, 22.96], [3.85, 3.85, 6.84], [5.77, 1.92, 6.6], [5.78, 1.93, 9.31], [3.85, 3.84, 9.4], [3.85, -0.0, 12.08], [5.77, 1.92, 12.08], [5.77, 1.92, 14.8], [3.85, -0.0, 14.8], [3.85, -0.0, 17.52], [5.77, 1.92, 17.52], [5.87, 1.91, 20.03], [3.92, 0.0, 20.3], [3.4, 11.4, 22.74], [5.59, 1.55, 23.74], [3.85, 7.7, 6.84], [5.77, 5.77, 6.6], [5.78, 5.78, 9.31], [3.85, 7.69, 9.4], [3.85, 3.85, 12.08], [5.77, 5.77, 12.08], [5.77, 5.77, 14.8], [3.85, 3.85, 14.8], [3.85, 3.85, 17.52], [5.77, 5.77, 17.52], [5.87, 5.8, 20.03], [3.97, 3.85, 20.3], [3.64, 3.86, 22.75], [5.58, 6.12, 23.74], [3.85, 0.0, 6.84], [5.77, 9.62, 6.6], [5.78, 9.63, 9.31], [3.85, 11.54, 9.4], [3.85, 7.7, 12.08], [5.77, 9.62, 12.08], [5.77, 9.62, 14.8], [3.85, 7.7, 14.8], [3.85, 7.7, 17.52], [5.77, 9.62, 17.52], [5.86, 9.63, 20.04], [3.92, 7.69, 20.3], [3.39, 7.85, 22.74], [5.38, 9.61, 23.61], [5.05, 5.28, 43.6], [1.41, 6.73, 43.8], [4.23, 6.73, 43.63], [6.68, 5.28, 43.53], [7.64, 6.73, 43.12], [2.63, 6.72, 42.72], [2.86, 5.28, 41.76], [7.63, 6.73, 41.36], [7.68, 5.28, 40.41], [2.98, 5.28, 40.03], [3.83, 6.72, 39.58], [6.25, 5.28, 39.42], [1.38, 5.28, 39.37], [5.43, 6.73, 38.92], [1.17, 5.28, 37.65], [5.23, 6.73, 37.2], [0.35, 6.72, 37.15], [2.77, 5.28, 36.97], [3.63, 6.72, 36.53], [6.61, 6.72, 36.16], [6.64, 5.28, 35.2], [3.82, 6.73, 34.81], [3.84, 5.28, 33.86], [6.82, 5.28, 33.48], [7.68, 6.73, 33.03], [2.41, 5.28, 32.86], [5.22, 5.28, 32.81], [1.58, 6.73, 32.36], [5.02, 5.28, 31.1], [1.39, 6.72, 30.65], [4.2, 6.71, 30.59], [6.63, 5.28, 30.46], [7.47, 6.73, 30.01], [2.77, 6.73, 29.59], [2.79, 5.28, 28.62], [7.62, 6.74, 28.3], [0.02, 5.29, 27.38], [2.75, 5.32, 26.86], [3.68, 6.72, 26.36], [6.09, 5.27, 26.63], [1.21, 5.28, 26.21], [5.32, 6.68, 25.99], [5.05, 8.17, 43.6], [1.41, 9.62, 43.8], [4.23, 9.61, 43.63], [6.68, 8.17, 43.53], [7.64, 9.61, 43.12], [2.63, 9.61, 42.72], [2.86, 8.17, 41.76], [7.63, 9.61, 41.36], [7.68, 8.17, 40.41], [2.98, 8.17, 40.03], [3.83, 9.61, 39.58], [6.25, 8.17, 39.42], [1.38, 8.17, 39.37], [5.43, 9.61, 38.92], [1.17, 8.16, 37.65], [5.23, 9.61, 37.2], [0.35, 9.6, 37.15], [2.77, 8.16, 36.97], [3.63, 9.61, 36.53], [6.61, 9.61, 36.16], [6.64, 8.16, 35.2], [3.82, 9.61, 34.81], [3.84, 8.17, 33.86], [6.82, 8.17, 33.48], [7.68, 9.61, 33.03], [2.41, 8.17, 32.86], [5.22, 8.17, 32.81], [1.58, 9.61, 32.36], [5.02, 8.16, 31.1], [1.38, 9.61, 30.64], [4.2, 9.6, 30.6], [6.63, 8.17, 30.46], [7.46, 9.61, 29.98], [2.78, 9.61, 29.59], [2.83, 8.17, 28.64], [7.55, 9.6, 28.27], [7.68, 8.17, 27.3], [2.81, 8.19, 26.87], [3.73, 9.61, 26.41], [6.14, 8.13, 26.35], [1.27, 8.15, 26.27], [5.35, 9.61, 25.93], [5.05, 11.05, 43.6], [1.41, 0.96, 43.8], [4.23, 0.95, 43.63], [6.68, 11.06, 43.53], [7.64, 0.95, 43.12], [2.63, 0.95, 42.72], [2.86, 11.05, 41.76], [7.63, 0.95, 41.36], [7.68, 11.05, 40.41], [2.98, 11.05, 40.03], [3.83, 0.95, 39.58], [6.25, 11.06, 39.42], [1.38, 11.05, 39.37], [5.43, 0.96, 38.92], [1.17, 11.05, 37.65], [5.23, 0.95, 37.2], [0.35, 0.95, 37.15], [2.77, 11.05, 36.97], [3.63, 0.95, 36.53], [6.61, 0.95, 36.16], [6.64, 11.05, 35.2], [3.82, 0.95, 34.81], [3.84, 11.05, 33.86], [6.82, 11.05, 33.48], [7.68, 0.95, 33.03], [2.41, 11.06, 32.86], [5.22, 11.05, 32.81], [1.58, 0.96, 32.36], [5.02, 11.05, 31.1], [1.39, 0.96, 30.65], [4.2, 0.95, 30.59], [6.63, 11.05, 30.46], [7.47, 0.94, 30.01], [2.77, 0.94, 29.59], [2.83, 11.05, 28.64], [7.62, 0.93, 28.3], [7.69, 11.04, 27.3], [2.81, 11.02, 26.87], [3.68, 0.95, 26.36], [6.14, 11.08, 26.35], [1.27, 11.06, 26.27], [5.33, 0.99, 25.99], [5.05, 2.4, 43.6], [1.41, 3.85, 43.8], [4.23, 3.84, 43.63], [6.68, 2.4, 43.53], [7.64, 3.84, 43.12], [2.63, 3.84, 42.72], [2.86, 2.4, 41.76], [7.63, 3.84, 41.36], [7.68, 2.4, 40.41], [2.98, 2.4, 40.03], [3.83, 3.84, 39.58], [6.25, 2.4, 39.42], [1.38, 2.4, 39.37], [5.43, 3.84, 38.92], [1.17, 2.39, 37.65], [5.23, 3.84, 37.2], [0.35, 3.83, 37.15], [2.77, 2.39, 36.97], [3.63, 3.83, 36.53], [6.61, 3.84, 36.16], [6.64, 2.39, 35.2], [3.82, 3.84, 34.81], [3.84, 2.4, 33.86], [6.82, 2.4, 33.48], [7.68, 3.84, 33.03], [2.41, 2.4, 32.86], [5.22, 2.39, 32.81], [1.58, 3.84, 32.36], [5.02, 2.39, 31.1], [1.39, 3.84, 30.65], [4.2, 3.83, 30.56], [6.63, 2.39, 30.46], [7.48, 3.84, 30.03], [2.76, 3.83, 29.58], [2.79, 2.38, 28.62], [7.65, 3.83, 28.31], [0.02, 2.37, 27.38], [2.75, 2.35, 26.86], [3.64, 3.83, 26.41], [6.08, 2.39, 26.63], [1.21, 2.39, 26.21], [5.29, 3.83, 26.58]], "relaxed_positions_A": [[0.0, 3.85, 6.84], [1.93, 1.92, 6.6], [1.94, 1.93, 9.31], [0.0, 3.84, 9.4], [0.0, 0.0, 12.08], [1.92, 1.92, 12.08], [1.92, 1.92, 14.8], [0.0, 0.0, 14.8], [0.0, 0.0, 17.52], [1.92, 1.92, 17.52], [1.8, 1.9, 20.28], [7.65, 0.02, 20.23], [1.1, 0.82, 24.92], [2.0, 2.0, 22.93], [0.0, 7.7, 6.84], [1.93, 5.77, 6.6], [1.94, 5.78, 9.31], [0.0, 7.69, 9.4], [0.0, 3.85, 12.08], [1.92, 5.77, 12.08], [1.92, 5.77, 14.8], [0.0, 3.85, 14.8], [0.0, 3.85, 17.52], [1.92, 5.77, 17.52], [1.8, 5.8, 20.27], [7.68, 3.85, 20.24], [1.16, 3.83, 24.86], [1.99, 5.71, 22.92], [0.0, 0.0, 6.84], [1.93, 9.62, 6.6], [1.94, 9.63, 9.31], [0.0, 11.54, 9.4], [0.0, 7.7, 12.08], [1.92, 9.62, 12.08], [1.92, 9.62, 14.8], [0.0, 7.7, 14.8], [0.0, 7.7, 17.52], [1.92, 9.62, 17.52], [1.75, 9.62, 20.44], [7.65, 7.68, 20.23], [1.09, 6.84, 24.93], [1.75, 9.63, 22.98], [3.85, 3.85, 6.84], [5.77, 1.92, 6.6], [5.78, 1.93, 9.31], [3.85, 3.84, 9.4], [3.85, 0.0, 12.08], [5.77, 1.92, 12.08], [5.77, 1.92, 14.8], [3.85, 0.0, 14.8], [3.85, 0.0, 17.52], [5.77, 1.92, 17.52], [5.87, 1.91, 20.06], [3.92, 0.0, 20.3], [3.46, 11.4, 22.8], [5.6, 1.56, 23.74], [3.85, 7.7, 6.84], [5.77, 5.77, 6.6], [5.78, 5.78, 9.31], [3.85, 7.69, 9.4], [3.85, 3.85, 12.08], [5.77, 5.77, 12.08], [5.77, 5.77, 14.8], [3.85, 3.85, 14.8], [3.85, 3.85, 17.52], [5.77, 5.77, 17.52], [5.87, 5.79, 20.06], [3.99, 3.85, 20.32], [3.68, 3.86, 22.8], [5.59, 6.11, 23.74], [3.85, 0.0, 6.84], [5.77, 9.62, 6.6], [5.78, 9.63, 9.31], [3.85, 11.54, 9.4], [3.85, 7.7, 12.08], [5.77, 9.62, 12.08], [5.77, 9.62, 14.8], [3.85, 7.7, 14.8], [3.85, 7.7, 17.52], [5.77, 9.62, 17.52], [5.85, 9.62, 20.08], [3.92, 7.7, 20.3], [3.44, 7.85, 22.8], [5.4, 9.6, 23.61], [5.04, 5.28, 43.61], [1.41, 6.73, 43.81], [4.22, 6.72, 43.64], [6.67, 5.28, 43.54], [7.63, 6.73, 43.13], [2.62, 6.72, 42.73], [2.86, 5.28, 41.77], [7.62, 6.73, 41.37], [7.67, 5.28, 40.42], [2.97, 5.28, 40.04], [3.82, 6.72, 39.6], [6.24, 5.28, 39.44], [1.37, 5.28, 39.39], [5.42, 6.73, 38.93], [1.16, 5.27, 37.66], [5.22, 6.73, 37.21], [0.34, 6.72, 37.16], [2.76, 5.28, 36.99], [3.62, 6.72, 36.55], [6.6, 6.72, 36.17], [6.63, 5.28, 35.22], [3.81, 6.72, 34.82], [3.83, 5.28, 33.87], [6.81, 5.28, 33.5], [7.67, 6.73, 33.05], [2.4, 5.28, 32.88], [5.21, 5.28, 32.83], [1.58, 6.73, 32.38], [5.01, 5.27, 31.11], [1.38, 6.72, 30.66], [4.19, 6.71, 30.6], [6.62, 5.28, 30.47], [7.46, 6.73, 30.02], [2.76, 6.73, 29.6], [2.78, 5.28, 28.62], [7.61, 6.74, 28.31], [0.01, 5.29, 27.38], [2.74, 5.32, 26.87], [3.66, 6.72, 26.36], [6.08, 5.27, 26.63], [1.2, 5.28, 26.21], [5.31, 6.68, 26.01], [5.04, 8.17, 43.61], [1.41, 9.62, 43.81], [4.22, 9.61, 43.64], [6.67, 8.17, 43.54], [7.63, 9.61, 43.13], [2.62, 9.61, 42.73], [2.86, 8.17, 41.77], [7.62, 9.61, 41.37], [7.67, 8.17, 40.42], [2.97, 8.17, 40.04], [3.82, 9.61, 39.6], [6.24, 8.17, 39.44], [1.37, 8.17, 39.39], [5.42, 9.61, 38.93], [1.16, 8.16, 37.66], [5.22, 9.61, 37.21], [0.34, 9.6, 37.16], [2.76, 8.16, 36.99], [3.62, 9.61, 36.55], [6.6, 9.61, 36.17], [6.63, 8.16, 35.22], [3.81, 9.61, 34.82], [3.83, 8.17, 33.87], [6.81, 8.17, 33.5], [7.67, 9.61, 33.05], [2.4, 8.17, 32.88], [5.21, 8.17, 32.83], [1.58, 9.61, 32.38], [5.01, 8.16, 31.11], [1.37, 9.61, 30.65], [4.19, 9.6, 30.62], [6.62, 8.16, 30.47], [7.46, 9.61, 29.99], [2.77, 9.61, 29.6], [2.82, 8.17, 28.64], [7.54, 9.61, 28.27], [7.68, 8.17, 27.31], [2.8, 8.19, 26.88], [3.72, 9.61, 26.42], [6.14, 8.13, 26.35], [1.27, 8.15, 26.28], [5.34, 9.61, 25.95], [5.04, 11.05, 43.61], [1.41, 0.96, 43.81], [4.22, 0.95, 43.64], [6.67, 11.05, 43.54], [7.63, 0.95, 43.13], [2.62, 0.95, 42.73], [2.86, 11.05, 41.77], [7.62, 0.95, 41.37], [7.67, 11.05, 40.42], [2.97, 11.05, 40.04], [3.82, 0.95, 39.6], [6.24, 11.05, 39.44], [1.37, 11.05, 39.39], [5.42, 0.96, 38.93], [1.16, 11.05, 37.66], [5.22, 0.95, 37.21], [0.34, 0.95, 37.16], [2.76, 11.05, 36.99], [3.62, 0.95, 36.55], [6.6, 0.95, 36.17], [6.63, 11.05, 35.22], [3.81, 0.95, 34.82], [3.83, 11.05, 33.87], [6.81, 11.05, 33.5], [7.67, 0.95, 33.05], [2.4, 11.06, 32.88], [5.21, 11.05, 32.83], [1.58, 0.96, 32.38], [5.01, 11.05, 31.11], [1.38, 0.95, 30.66], [4.19, 0.95, 30.6], [6.62, 11.05, 30.47], [7.46, 0.94, 30.02], [2.76, 0.94, 29.6], [2.82, 11.04, 28.64], [7.61, 0.93, 28.31], [7.68, 11.04, 27.31], [2.8, 11.02, 26.88], [3.66, 0.95, 26.36], [6.14, 11.08, 26.35], [1.27, 11.06, 26.28], [5.31, 0.98, 26.01], [5.04, 2.4, 43.61], [1.41, 3.84, 43.81], [4.22, 3.84, 43.64], [6.67, 2.4, 43.54], [7.63, 3.84, 43.13], [2.62, 3.84, 42.73], [2.86, 2.4, 41.77], [7.62, 3.84, 41.37], [7.67, 2.4, 40.42], [2.97, 2.4, 40.04], [3.82, 3.84, 39.6], [6.24, 2.4, 39.44], [1.37, 2.4, 39.39], [5.42, 3.84, 38.93], [1.16, 2.39, 37.66], [5.22, 3.84, 37.21], [0.34, 3.83, 37.16], [2.76, 2.39, 36.99], [3.62, 3.83, 36.55], [6.6, 3.84, 36.17], [6.63, 2.39, 35.22], [3.81, 3.84, 34.82], [3.83, 2.4, 33.87], [6.81, 2.4, 33.5], [7.67, 3.84, 33.05], [2.4, 2.4, 32.88], [5.21, 2.39, 32.83], [1.58, 3.84, 32.38], [5.01, 2.39, 31.11], [1.39, 3.84, 30.66], [4.19, 3.83, 30.58], [6.62, 2.39, 30.47], [7.47, 3.83, 30.04], [2.75, 3.83, 29.59], [2.78, 2.38, 28.62], [7.64, 3.83, 28.32], [0.01, 2.38, 27.38], [2.74, 2.35, 26.87], [3.62, 3.83, 26.4], [6.08, 2.39, 26.63], [1.2, 2.39, 26.21], [5.27, 3.83, 26.59]], "largest_force_eV_per_A": 0.075}, "notes_on_the_results": {"warnings": ["Alone, the slab of Si₃N₄ has states deep in its gap, as a face that isn't fully reconstructed does. Its bare levels, the dipole and the work may therefore be far from a real surface's, and so may the line-up where the crystals hardly bond.", "The joined cell has rearranged, moving an atom of Li in LiBr by 2.4 Å, and another search could end elsewhere.", "The crystals have begun to react or mix, and the values include that. These atoms have lost at least half of their shortest bonds to their own crystal, and are bonded to the other: 1 Li of LiBr (from Br to N) and 1 Br of LiBr (from Li to Si)."]}, "run_times": ["structure search with the learned potential PET-MAD and D3 (252 atoms): 1,172 s on 16 vCPUs (AMD EPYC).", "r²SCAN+rVV10 potentials and edges of a bulk crystal in our DFT code, 2 runs (2 to 14 atoms): 5 to 7 s each on 16 vCPUs (AMD EPYC).", "HSE06 band edges of a bulk crystal in our DFT code, 2 runs (2 to 14 atoms): 5 to 12 s each on 16 vCPUs (AMD EPYC).", "r²SCAN+rVV10 relaxation of a slab in our DFT code, 3 runs (84 to 252 atoms): 21 to 345 s each on 16 vCPUs (AMD EPYC).", "r²SCAN+rVV10 single point of a slab in our DFT code, 3 runs (84 to 252 atoms): 28 to 146 s each on 16 vCPUs (AMD EPYC, Intel Xeon)."]}